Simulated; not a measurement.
{"reaction": "WCl6 + CH3 → WCl5 + CH3Cl", "what": "Abstraction in the gas: CH3 takes Cl from W.", "about": "One reaction of two uncharged molecules in the gas. The first is a precursor for atomic layer or chemical vapour deposition, a fragment of one or the product of its earlier exchanges, and the other a co-reactant, etchant, by-product or radical that it may meet. Such reactions run where doses overlap, and are only analogues of those on a surface. The reaction was listed by rule, so the same pair may react faster in another way, and its molecules may never have been made. Each is taken as a monomer, though some, such as BH3 and many of Al's, dimerise. Formulas show which atoms are joined, and no multiple bonds.", "method": {"program": "PySCF 2.15.1, in Gaussian basis sets with density fitting. Elements beyond Kr have scalar-relativistic core potentials, and lighter ones no relativity.", "search": "The learned potential OrbMol-v2 searched each molecule's shapes, conformers and spins. It sought the path from random guesses with the bonds half made, and by drawing the free molecules together, and followed each saddle down on both sides. Isomers of one complex are taken to interconvert freely.", "structures": "The lowest few forms of each molecule and the lowest path's saddles were relaxed in ωB97X-D3(BJ), in def2-TZVP with def2-SVP on C and H. So were that path's intermediates, and the reactants' complex and the deepest one where the potential binds them by over 34 kJ/mol, in one whole spin. That functional also gave the harmonic vibrations (by finite differences), the dipoles, the Mayer bond orders and the Hirshfeld charges, whose free atoms are spherical, spin-restricted Hartree–Fock ones.", "energies": "Single points on those structures in def2-TZVPD, with no counterpoise correction. ωB97M-V is the main method, and each molecule has the spin that is lowest in it. Open shells are unrestricted, and so is a singlet saddle, pair's complex or molecule with a partly filled d shell, where ωB97X-D3(BJ) finds that lower. Those states were tested for stability only in that functional, from which the others start. The d⁰ molecules of Cr, Ru and Os were tested too, unless a doubt says otherwise, but are taken as open shells only where all four functionals prefer that by 8 kJ/mol or more, since exact exchange favours it. Other singlet molecules are restricted and untested. r²SCAN has no exact exchange, and usually puts barriers too low. Spin–orbit coupling is left out, but for the levels of free O, OH and halogen atoms, which are from separate first-order PBE0 runs in our DFT code.", "CCSD(T)": "On restricted Hartree–Fock orbitals with a frozen core, in def2-TZVPP, plus MP2's change on going to def2-QZVPP. It isn't extrapolated to a complete basis. Transition metals' outer s and p shells, and the d shells of Ga to Br and In to I, are correlated in these valence bases with no counterpoise correction, which overbinds their saddles and complexes (by up to 26 kJ/mol, or 39%, in a few tests in MP2).", "thermal_terms": "Ideal gases at 1 bar, of rigid rotors with unscaled harmonic vibrations, each in one conformer. The entropy of modes under about 100 cm⁻¹ is damped by Grimme's formula. All the methods share these terms.", "rates": "Transition-state theory from the free reactants over each saddle, with Eckart's tunnelling. That is in series with their meeting, as hard spheres 5 Å across, and with the products' parting, by detailed balance with such a meeting (or for a single product, with its falling apart at kT/h). They're forward rates, in the limit of high pressure, with any complex in a steady state. An error of 10 kJ/mol changes one eightfold at 300 °C. The shared entropies' error can be tenfold too, and isn't in the spread."}, "known_errors": ["Against measurements on small molecules, ωB97M-V missed three of our five marks. Its reaction enthalpies are off by 7 kJ/mol on average (8%) in 27 cases with no transition metal, which passed, and by 20 (24%) in 14 with one, which missed. Its 16 rates of abstraction are off threefold on average, which passed. Its 12 other rates are off twentyfold, and their changes between like cases by 106%, which missed. The worst are its only two of transition metals: Ti(NMe2)4 with NH3 is ten million times too slow, for no known reason, and Fe(CO)4 with H2, which changes spin, 20,000 times too fast. Its 20 activation energies are off by 7 kJ/mol (42%), which missed. In that order CCSD(T), which lacks that Ti case, is off by 6%, 16%, elevenfold, eightfold and 21%. Four more cases have no calculated rate. Nearly all the rates are of silanes and germanes, and none is of Mo, W, Ru, Rh or Ir, nor of an exchange between centres, a silylation, an addition to an oxo or a transfer of O.", "In 47 random cases with a rate, most of them small, a separate search from other random starts gave one over ten times higher in 1 (2%), by 300,000 times, and over ten times lower in 2.", "DFT refines only the potential's lowest saddle for a stage, unless that fails. "], "molecules": {"WCl6": {"spin": "singlet", "reacting_bonds": ["W–Cl 2.27 Å, order 1.17"], "charges_e": ["W +0.57"], "dipole_D": 0.01, "symmetry_number": 24}, "CH3": {"spin": "doublet", "dipole_D": 0.0, "symmetry_number": 6}, "WCl5": {"spin": "doublet", "charges_e": ["W +0.51"], "dipole_D": 0.77, "symmetry_number": 6}, "CH3Cl": {"spin": "singlet", "reacting_bonds": ["C–Cl 1.77 Å, order 0.97"], "charges_e": ["C -0.08"], "dipole_D": 1.95, "symmetry_number": 3}}, "reaction_enthalpy_at_298_K_kJ_mol": {"ωB97M-V": -163.9, "PW6B95-D3(BJ)": -134.1, "PBE0-D3(BJ)": -131.6, "r²SCAN-D4": -88.4, "CCSD(T)": -135.9, "range": "75.5 kJ/mol, 58% of their mean size", "signs": "agree"}, "of_which_zero_point_kJ_mol": 17.7, "reaction_entropy_at_298_K_J_mol_K": 30.0, "ωB97M-V_reaction_free_energy_at_1_bar_kJ_mol": {"100 °C": -175.0, "200 °C": -177.3, "300 °C": -179.3, "400 °C": -181.1}, "paths": [{"whole_spin": "doublet", "tries": 80, "path": "The lowest found. A lower one may exist.", "stages": [{"saddle_between": "the reactants' complex and the products' complex, by descents in DFT", "imaginary_mode_cm-1": "287i", "enthalpy_over_the_free_reactants_at_298_K_kJ_mol": {"ωB97M-V": 0.7, "PW6B95-D3(BJ)": -12.5, "PBE0-D3(BJ)": -10.5, "r²SCAN-D4": -12.5, "CCSD(T)": 4.9, "range": "17.4 kJ/mol, 212% of their mean size", "signs": "differ"}, "of_which_zero_point_kJ_mol": 6.9, "entropy_at_298_K_J_mol_K": -99.5, "parting": ["W–Cl 2.27 Å, order 1.14"], "forming": ["C–Cl 2.74 Å, order 0.11"], "other_bonds_between_the_two": ["W–C 4.04 Å, order 0.12"], "charge_on_the_first_reactants_atoms_e": -0.06, "spin_on_them": 0.2, "structure_Å": "W 0.00 0.00 0.00; Cl 0.67 1.14 -1.84; Cl -2.17 0.56 -0.43; Cl 0.32 1.88 1.25; Cl -0.24 -1.88 -1.27; Cl -0.71 -1.12 1.85; Cl 2.16 -0.63 0.42; C 2.72 -0.26 -2.98; H 3.49 0.13 -2.30; H 2.28 -1.23 -2.78; H 2.57 0.22 -3.95"}], "lowest_complexes_found": [{"what": "the products' complex", "enthalpy_over_the_free_reactants_at_298_K_kJ_mol": {"ωB97M-V": -192.4, "PW6B95-D3(BJ)": -162.9, "PBE0-D3(BJ)": -159.5, "r²SCAN-D4": -116.4, "range": "76.0 kJ/mol, 48% of their mean size", "signs": "agree"}, "entropy_at_298_K_J_mol_K": -107.7, "parting": ["W–Cl 2.67 Å, order 0.37"], "forming": ["C–Cl 1.78 Å, order 0.91"], "charge_on_the_first_reactants_atoms_e": -0.15, "spin_on_them": 1.0}]}], "rates": {"°C": [100, 200, 300, 400], "log10_rate_constant_cm3_per_molecule_and_s": {"ωB97M-V": [-11.8, -11.6, -11.5, -11.4], "PW6B95-D3(BJ)": [-10.0, -10.2, -10.4, -10.4], "PBE0-D3(BJ)": [-10.3, -10.4, -10.5, -10.6], "r²SCAN-D4": [-10.0, -10.2, -10.3, -10.4], "CCSD(T)": [-12.3, -12.1, -11.9, -11.7], "range": [2.3, 1.9, 1.6, 1.3]}, "ωB97M-V_log10_chance_per_collision": [-2.5, -2.4, -2.4, -2.3], "ωB97M-V_limited_at_300_°C_by": "a saddle", "ωB97M-V_tunnelling_factor_at_the_highest_saddle": [1.0, 1.0, 1.0, 1.0]}, "doubts": ["An open 5d shell has strong spin–orbit coupling, which is left out, and can move these energies by tens of kJ/mol.", "Some of these results are doubtful; see the notes after them."], "notes_on_the_results": {"doubts": ["Its highest saddle lies below the free reactants in electronic energy, where transition-state theory overstates the rate."]}, "run_times": ["search over shapes, conformers and spins, with the learned potential OrbMol-v2, 4 runs (4 to 7 atoms): 13 to 28 s each on 4 vCPUs (AMD EPYC).", "ωB97X-D3(BJ) relaxations and vibrations, and single points in four functionals, in PySCF (7 atoms): 543 s on 8 vCPUs (AMD EPYC).", "ωB97X-D3(BJ) relaxations and vibrations, and single points in four functionals, in PySCF, 2 runs (4 to 5 atoms): 17 to 38 s each on 4 vCPUs (AMD EPYC).", "ωB97X-D3(BJ) relaxations and vibrations, and single points in four functionals, in PySCF (6 atoms): 1,793 s on 16 vCPUs (AMD EPYC).", "search for a reaction's path, with the learned potential OrbMol-v2 (11 atoms): 166 s on 16 vCPUs (Intel Xeon).", "ωB97X-D3(BJ) single points along a path, and a saddle search from its top, in PySCF (11 atoms): 10,771 s on 8 vCPUs (Intel Xeon).", "ωB97X-D3(BJ) relaxation of a complex, its vibrations, and single points in four functionals, in PySCF (11 atoms): 2,957 s on 8 vCPUs (Intel Xeon).", "CCSD(T) in a triple-zeta basis, and MP2 in that and a quadruple-zeta one, in PySCF (11 atoms): 23,684 s on 32 vCPUs (AMD EPYC).", "CCSD(T) in a triple-zeta basis, and MP2 in that and a quadruple-zeta one, in PySCF, 2 runs (6 to 7 atoms): 1,409 to 5,439 s each on 16 vCPUs (AMD EPYC).", "CCSD(T) in a triple-zeta basis, and MP2 in that and a quadruple-zeta one, in PySCF, 2 runs (4 to 5 atoms): 11 to 18 s each on 4 vCPUs (AMD EPYC)."]}